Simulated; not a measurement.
{"material": "P6₃/mmc WSe₂(0001) on Pm-3m KMgH₃(100)", "family": "junctions of semiconductors and insulators", "design": {"substrate": "KMgH3", "film": "WSe2", "fit": 1}, "method": "One abrupt interface between two stoichiometric slabs in vacuum, at 0 K, with the film strained to the substrate. Indices are on the axes of each space group's standard setting. Each crystal was relaxed beforehand in r²SCAN+rVV10 in VASP. The learned potential PET-MAD ranked its faces and endings, and with D3 chose the arrangement, and but for magnetic metals and some other magnets set the film's thinning and inner displacements and each slab's far face, which DFT holds as they are. r²SCAN+rVV10 in our DFT code (PAW, 480 eV, dipole correction) relaxed up to 6 Å on each side of the interface, and the same atoms of each slab alone, for up to three pairs of endings. The values are those of the pair with the highest work of separation less the cost of its two cuts, which is the potential's less what the bare slabs gain in DFT. Band edges are those of the unstrained bulk crystals in HSE06, plus any spin–orbit shift from r²SCAN in VASP, lined up by the atoms' potentials in each slab's middle, and followed to the interface along any field there.", "check_against_measurements": {"summary": "The valence offsets were compared with published measurements on 103 pairs, whatever face was measured, and the conduction offsets on 40, many of them derived from measured gaps. They were 0.91 and 0.93 eV off (root mean square). Half of the valence offsets were within 0.38 eV, but 19 missed by over 1 eV, and the worst by 3.9 eV. Sorted afterwards, those with a face that is said to be made neutral by a partly filled plane, or with a warning of a field, did no better than predicting no change, and those with a gap of over 6 eV were about 1.2 eV off. The work and the dipole are unchecked. About a fifth of the library was added after this comparison: most of its magnets, ordered alloys and semimetals, every crystal of over 24 atoms, and those with Pr, Nd or a noble gas.", "properties": {"valence offset": {"bar": "missed, with a mean error in a change of 0.92 eV, against a bar of 0.35 and 1.76 for predicting no change", "least_change_taken_as_resolved": "0.95 eV"}, "conduction offset": {"bar": "missed, with a mean error in a change of 0.70 eV, against a bar of 0.35 and 1.42 for predicting no change", "least_change_taken_as_resolved": "0.95 eV"}}}, "warnings": ["Nothing tests how far the two crystals would react in time, or whether this interface could be grown. Other faces, endings or oxygen contents can give very different values."], "caution": "Some of these results are doubtful; see the notes after them.", "substrate": {"formula": "KMgH3", "space_group": "Pm-3m", "lattice_lengths_A": [3.974, 3.974, 3.974], "face": "(100)", "cells_in_the_ending": 2, "outer_planes_before_relaxing": "KH, Mg₂H₄ at 2.0 Å", "on_the_relaxed_bare_face": "each element's outermost atom lies at a depth of 0.0 Å for H, 0.1 Å for K and 1.9 Å for Mg", "hse06_gap_eV": 3.62, "r2scan_rvv10_gap_without_spin_orbit_coupling_eV": 3.22, "spin_orbit_coupling_included": false, "bare_ionisation_energy_eV": 4.28, "bare_electron_affinity_eV": 0.66}, "film": {"formula": "WSe2", "space_group": "P6_3/mmc", "lattice_lengths_A": [3.299, 3.299, 13.083], "face": "(0001)", "cells_in_the_ending": 1, "outer_planes_before_relaxing": "Se, W at 1.7 Å", "on_the_relaxed_bare_face": "each element's outermost atom lies at a depth of 0.0 Å for Se and 1.7 Å for W", "note": "The lattice lengths are the unstrained crystal's, and the bare levels the strained film's.", "hse06_gap_eV": 1.42, "r2scan_rvv10_gap_without_spin_orbit_coupling_eV": 1.12, "spin_orbit_coupling_included": true, "bare_ionisation_energy_eV": 5.13, "bare_electron_affinity_eV": 3.71}, "fit": "10 cells of WSe₂(0001) on 6 of KMgH₃(100), with [1-100] along [011], in 94.7 Å² and 270 atoms; the film is strained by +2.2% and −1.7% in the plane and +0.2% along its normal", "values": {"valence_offset_eV": -0.29, "conduction_offset_eV": -2.49, "work_of_separation_J_per_m2": 0.21, "shortest_distance_across_A": 3.24, "interface_dipole_eV": 0.56, "alignment": "staggered (type II), with the lower conduction edge in WSe₂ and the higher valence edge in KMgH₃"}, "standard_errors": {}, "definitions": {"valence_offset_eV": "The film's valence edge less the substrate's.", "conduction_offset_eV": "The film's conduction edge less the substrate's.", "work_of_separation_J_per_m2": "The energy to part the interface into two relaxed slabs, with the film still strained.", "shortest_distance_across_A": "The shortest distance between an atom of the substrate and one of the film.", "interface_dipole_eV": "How far joining raises the film's levels against the substrate's, from where a common vacuum level puts them."}, "search": ["the learned potential PET-MAD, with D3's dispersion, relaxed 32 placings, and has a work of separation of 0.32 J/m² for this one", "KMgH₃(100) is made neutral by a partly filled outer plane, and ends, before relaxing and in 2 cells of its face, in KH, Mg₂H₄ at 2.0 Å", "WSe₂ ends, before relaxing and in one cell of its face, in Se, W at 1.7 Å"], "other_endings": [], "bonding": "shortest distance across 3.24 Å (Se–H, the film's atom first); contacts within 1.17 times their covalent radii and 0.7 Å of both atoms' shortest: Se–K 6.3 per nm² at 3.34–3.58 Å", "structure": {"cell_A": [[3.974, 3.974, 0.0], [-11.921, 11.921, 0.0], [0.0, 0.0, 60.48]], "symbols": "K H Mg H H Mg H H K H K H Mg H H Mg H H K H K H Mg H H Mg H H K H K H Mg H H Mg H H K H K H Mg H H Mg H H K H K H Mg H H Mg H H K H K H Mg H H Mg H H K H K H Mg H H Mg H H K H K H Mg H H Mg H H K H K H Mg H H Mg H H K H K H Mg H H Mg H H K H K H Mg H H Mg H H K H K H Mg H H Mg H H K H K H Mg H H Mg H H K H K H Mg H H Mg H H K H Se W Se Se W Se Se W Se Se W Se Se W Se Se W Se Se W Se Se W Se Se W Se Se W Se Se W Se Se W Se Se W Se Se W Se Se W Se Se W Se Se W Se Se W Se Se W Se Se W Se Se W Se Se W Se Se W Se Se W Se Se W Se Se W Se Se W Se Se W Se Se W Se Se W Se Se W Se Se W Se Se W Se Se W Se Se W Se Se W Se Se W Se Se W Se Se W Se Se W Se", "substrate_atoms": 150, "positions_from_the_learned_potential_A": [[-7.95, 15.89, 7.32], [-2.0, 5.96, 7.25], [-1.99, 5.96, 9.13], [0.06, 6.01, 9.28], [2.03, 4.03, 9.28], [1.99, 5.96, 9.49], [-0.07, 1.94, 9.28], [-2.04, 3.91, 9.29], [-7.95, 15.89, 11.27], [-1.99, 5.96, 11.23], [-0.0, 3.97, 11.23], [1.98, 5.96, 11.35], [-1.99, 5.96, 13.26], [-0.0, 5.96, 13.26], [1.99, 3.97, 13.26], [-1.99, 1.99, 13.26], [-0.0, 1.99, 13.26], [-1.99, 3.97, 13.26], [0.0, 0.0, 15.25], [-1.99, 5.96, 15.25], [-0.0, 3.97, 15.25], [-1.99, 1.99, 15.25], [-1.99, 5.96, 17.24], [-0.0, 5.96, 17.24], [1.99, 3.97, 17.24], [-1.99, 1.99, 17.24], [-0.0, 1.99, 17.24], [-1.99, 3.97, 17.24], [0.0, 0.0, 19.22], [-1.99, 5.96, 19.22], [-0.0, 3.97, 19.22], [-1.99, 1.99, 19.22], [-1.99, 5.96, 21.21], [-0.0, 5.96, 21.21], [1.99, 3.97, 21.21], [-1.99, 1.99, 21.21], [-0.0, 1.99, 21.21], [-1.99, 3.97, 21.21], [-7.95, 15.89, 23.27], [-1.99, 5.96, 23.11], [-0.0, 3.97, 23.22], [1.98, 5.96, 23.21], [-1.98, 5.96, 24.99], [-0.06, 5.91, 25.17], [1.94, 3.91, 25.17], [1.98, 5.95, 25.35], [0.05, 2.02, 25.17], [-1.94, 4.03, 25.16], [-0.02, 3.95, 27.2], [-1.99, 2.0, 27.19], [-0.0, 7.94, 7.32], [-5.97, 9.93, 7.25], [-5.96, 9.93, 9.13], [-3.91, 9.98, 9.28], [-1.94, 8.01, 9.28], [-1.99, 9.93, 9.49], [-4.04, 5.91, 9.28], [-6.01, 7.88, 9.29], [0.0, 7.95, 11.27], [-5.96, 9.93, 11.23], [-3.98, 7.94, 11.23], [-1.99, 9.93, 11.35], [-5.96, 9.93, 13.26], [-3.97, 9.93, 13.26], [-1.99, 7.95, 13.26], [-5.96, 5.96, 13.26], [-3.97, 5.96, 13.26], [-5.96, 7.95, 13.26], [-0.0, 7.95, 15.25], [-5.96, 9.93, 15.25], [-3.97, 7.95, 15.25], [-5.96, 5.96, 15.25], [-5.96, 9.93, 17.24], [-3.97, 9.93, 17.24], [-1.99, 7.95, 17.24], [-5.96, 5.96, 17.24], [-3.97, 5.96, 17.24], [-5.96, 7.95, 17.24], [-0.0, 7.95, 19.22], [-5.96, 9.93, 19.22], [-3.97, 7.95, 19.22], [-5.96, 5.96, 19.22], [-5.96, 9.93, 21.21], [-3.97, 9.93, 21.21], [-1.99, 7.95, 21.21], [-5.96, 5.96, 21.21], [-3.97, 5.96, 21.21], [-5.96, 7.95, 21.21], [-3.97, 3.98, 23.27], [-5.96, 9.94, 23.12], [-3.97, 7.95, 23.22], [-5.96, 5.96, 23.21], [-5.96, 9.94, 25.0], [-4.03, 9.9, 25.18], [-2.03, 7.89, 25.17], [-5.95, 5.97, 25.35], [-3.91, 6.01, 25.17], [-5.91, 8.01, 25.17], [-3.94, 7.97, 27.22], [-1.98, 9.92, 27.19], [-3.98, 11.91, 7.32], [1.98, 1.98, 7.25], [-9.93, 13.9, 9.13], [-7.89, 13.95, 9.28], [-5.91, 11.98, 9.28], [-5.96, 13.9, 9.49], [-8.01, 9.89, 9.28], [-9.98, 11.85, 9.29], [-3.97, 11.92, 11.27], [1.98, 1.98, 11.23], [-7.95, 11.92, 11.23], [-5.96, 13.91, 11.35], [1.99, 1.99, 13.26], [-7.95, 13.91, 13.26], [-5.96, 11.92, 13.26], [-9.93, 9.93, 13.26], [-7.95, 9.93, 13.26], [-9.93, 11.92, 13.26], [-3.97, 11.92, 15.25], [1.99, 1.99, 15.25], [-7.95, 11.92, 15.25], [-9.93, 9.93, 15.25], [1.99, 1.99, 17.24], [-7.95, 13.91, 17.24], [-5.96, 11.92, 17.24], [-9.93, 9.93, 17.24], [-7.95, 9.93, 17.24], [-9.93, 11.92, 17.24], [-3.97, 11.92, 19.22], [1.99, 1.99, 19.22], [-7.95, 11.92, 19.22], [-9.93, 9.93, 19.22], [1.99, 1.99, 21.21], [-7.95, 13.91, 21.21], [-5.96, 11.92, 21.21], [-9.93, 9.93, 21.21], [-7.95, 9.93, 21.21], [-9.93, 11.92, 21.21], [-7.95, 7.95, 23.28], [1.98, 1.99, 23.11], [-7.95, 11.93, 23.22], [-5.96, 13.91, 23.21], [-9.94, 13.9, 24.99], [-8.01, 13.87, 25.17], [-6.0, 11.86, 25.18], [-9.93, 9.93, 25.35], [-7.89, 9.98, 25.18], [-9.89, 11.98, 25.16], [-7.95, 11.93, 27.21], [-5.98, 13.92, 27.19], [-2.13, 9.42, 53.23], [-4.26, 4.91, 51.56], [-2.13, 9.42, 49.91], [-4.27, 4.9, 46.59], [-2.14, 9.41, 44.92], [-4.27, 4.9, 43.26], [-2.14, 9.41, 40.03], [-4.27, 4.9, 38.37], [-2.14, 9.41, 36.7], [-1.62, 7.56, 33.5], [-3.46, 8.1, 31.84], [-1.61, 7.56, 30.17], [-4.52, 11.81, 53.23], [-6.65, 7.29, 51.56], [-4.52, 11.81, 49.91], [-6.65, 7.28, 46.59], [-4.52, 11.79, 44.92], [-6.65, 7.28, 43.26], [-4.53, 11.79, 40.03], [-6.66, 7.28, 38.37], [-4.53, 11.79, 36.7], [-4.0, 9.94, 33.5], [-5.85, 10.48, 31.84], [-4.0, 9.95, 30.18], [-5.31, 8.63, 53.23], [-3.47, 8.09, 51.56], [-5.31, 8.63, 49.91], [-3.47, 8.08, 46.59], [-5.32, 8.62, 44.92], [-3.47, 8.08, 43.26], [-5.32, 8.61, 40.03], [-3.48, 8.07, 38.37], [-5.32, 8.61, 36.7], [-4.8, 6.76, 33.49], [-6.65, 7.31, 31.84], [-4.79, 6.76, 30.2], [-6.9, 14.19, 53.23], [-9.03, 9.68, 51.56], [-6.9, 14.19, 49.91], [-9.03, 9.66, 46.59], [-6.91, 14.18, 44.92], [-9.03, 9.66, 43.26], [-6.91, 14.18, 40.03], [-9.04, 9.66, 38.37], [-6.91, 14.18, 36.7], [-6.38, 12.33, 33.49], [-8.23, 12.87, 31.84], [-6.38, 12.32, 30.19], [-7.7, 11.01, 53.23], [-5.85, 10.47, 51.56], [-7.7, 11.01, 49.91], [-5.85, 10.46, 46.59], [-7.7, 11.0, 44.92], [-5.86, 10.46, 43.26], [-7.71, 11.0, 40.03], [-5.86, 10.46, 38.37], [-7.71, 11.0, 36.7], [-7.18, 9.15, 33.5], [-9.02, 9.69, 31.83], [-7.17, 9.15, 30.17], [2.64, 4.65, 53.23], [-11.42, 12.06, 51.56], [2.63, 4.65, 49.91], [-11.42, 12.05, 46.59], [2.63, 4.64, 44.92], [-11.42, 12.05, 43.26], [2.62, 4.64, 40.03], [-11.42, 12.05, 38.37], [2.62, 4.64, 36.7], [-8.77, 14.71, 33.49], [1.31, 3.33, 31.84], [-8.77, 14.71, 30.17], [-10.08, 13.39, 53.23], [-8.24, 12.86, 51.56], [-10.08, 13.4, 49.91], [-8.24, 12.84, 46.59], [-10.09, 13.38, 44.92], [-8.24, 12.84, 43.26], [-10.09, 13.38, 40.03], [-8.24, 12.84, 38.37], [-10.09, 13.38, 36.7], [-9.56, 11.53, 33.49], [-11.41, 12.08, 31.83], [-9.56, 11.53, 30.18], [0.25, 7.04, 53.23], [-1.88, 2.52, 51.56], [0.25, 7.04, 49.91], [-1.88, 2.51, 46.59], [0.25, 7.03, 44.92], [-1.88, 2.51, 43.26], [0.24, 7.02, 40.03], [-1.89, 2.51, 38.37], [0.24, 7.02, 36.7], [0.77, 5.17, 33.49], [-1.09, 5.72, 31.84], [0.77, 5.18, 30.2], [-0.54, 3.86, 53.23], [1.3, 3.32, 51.56], [-0.54, 3.86, 49.91], [1.3, 3.31, 46.59], [-0.55, 3.85, 44.92], [1.3, 3.31, 43.26], [-0.56, 3.85, 40.03], [1.29, 3.31, 38.37], [-0.55, 3.85, 36.7], [-0.03, 2.0, 33.49], [-1.87, 2.54, 31.84], [-0.03, 2.0, 30.18], [-2.93, 6.24, 53.23], [-1.08, 5.7, 51.56], [-2.93, 6.24, 49.91], [-1.09, 5.69, 46.59], [-2.93, 6.23, 44.92], [-1.09, 5.69, 43.26], [-2.94, 6.23, 40.03], [-1.09, 5.69, 38.37], [-2.94, 6.23, 36.7], [-2.41, 4.38, 33.5], [-4.25, 4.91, 31.84], [-2.41, 4.38, 30.17]], "relaxed_positions_A": [[-7.95, 15.89, 7.32], [-2.0, 5.96, 7.25], [-1.99, 5.96, 9.13], [0.06, 6.01, 9.28], [2.03, 4.03, 9.28], [1.99, 5.96, 9.49], [-0.07, 1.94, 9.28], [-2.04, 3.91, 9.29], [-7.95, 15.89, 11.27], [-1.99, 5.96, 11.23], [-0.0, 3.97, 11.23], [1.98, 5.96, 11.35], [-1.99, 5.96, 13.26], [0.0, 5.96, 13.26], [1.99, 3.97, 13.26], [-1.99, 1.99, 13.26], [0.0, 1.99, 13.26], [-1.99, 3.97, 13.26], [0.0, 0.0, 15.25], [-1.99, 5.96, 15.25], [0.0, 3.97, 15.25], [-1.99, 1.99, 15.25], [-1.99, 5.96, 17.24], [0.0, 5.96, 17.24], [1.99, 3.97, 17.24], [-1.99, 1.99, 17.24], [0.0, 1.99, 17.24], [-1.99, 3.97, 17.24], [0.0, 0.0, 19.22], [-1.99, 5.96, 19.22], [0.0, 3.97, 19.22], [-1.99, 1.99, 19.22], [-1.99, 5.96, 21.21], [0.0, 5.96, 21.21], [1.99, 3.97, 21.21], [-1.99, 1.99, 21.21], [0.0, 1.99, 21.21], [-1.99, 3.97, 21.21], [-7.95, 15.89, 23.26], [-1.99, 5.96, 23.13], [-0.0, 3.97, 23.21], [1.98, 5.96, 23.25], [-1.99, 5.96, 25.0], [-0.06, 5.91, 25.23], [1.93, 3.91, 25.23], [1.98, 5.96, 25.35], [0.06, 2.03, 25.22], [-1.94, 4.03, 25.22], [-0.01, 3.95, 27.16], [-1.98, 1.99, 27.25], [-0.0, 7.94, 7.32], [-5.97, 9.93, 7.25], [-5.96, 9.93, 9.13], [-3.91, 9.98, 9.28], [-1.94, 8.01, 9.28], [-1.99, 9.93, 9.49], [-4.04, 5.91, 9.28], [-6.01, 7.88, 9.29], [0.0, 7.95, 11.27], [-5.96, 9.93, 11.23], [-3.98, 7.94, 11.23], [-1.99, 9.93, 11.35], [-5.96, 9.93, 13.26], [-3.97, 9.93, 13.26], [-1.99, 7.95, 13.26], [-5.96, 5.96, 13.26], [-3.97, 5.96, 13.26], [-5.96, 7.95, 13.26], [0.0, 7.95, 15.25], [-5.96, 9.93, 15.25], [-3.97, 7.95, 15.25], [-5.96, 5.96, 15.25], [-5.96, 9.93, 17.24], [-3.97, 9.93, 17.24], [-1.99, 7.95, 17.24], [-5.96, 5.96, 17.24], [-3.97, 5.96, 17.24], [-5.96, 7.95, 17.24], [0.0, 7.95, 19.22], [-5.96, 9.93, 19.22], [-3.97, 7.95, 19.22], [-5.96, 5.96, 19.22], [-5.96, 9.93, 21.21], [-3.97, 9.93, 21.21], [-1.99, 7.95, 21.21], [-5.96, 5.96, 21.21], [-3.97, 5.96, 21.21], [-5.96, 7.95, 21.21], [-3.97, 3.97, 23.26], [-5.96, 9.93, 23.14], [-3.97, 7.95, 23.21], [-5.96, 5.96, 23.26], [-5.96, 9.94, 25.0], [-4.03, 9.89, 25.23], [-2.03, 7.89, 25.22], [-5.95, 5.97, 25.35], [-3.91, 6.01, 25.23], [-5.9, 8.01, 25.23], [-3.94, 7.97, 27.17], [-1.99, 9.92, 27.25], [-3.98, 11.91, 7.32], [1.98, 1.98, 7.25], [-9.93, 13.9, 9.13], [-7.89, 13.95, 9.28], [-5.91, 11.98, 9.28], [-5.96, 13.9, 9.49], [-8.01, 9.89, 9.28], [-9.98, 11.85, 9.29], [-3.97, 11.92, 11.27], [1.98, 1.98, 11.23], [-7.95, 11.92, 11.23], [-5.96, 13.91, 11.35], [1.99, 1.99, 13.26], [-7.95, 13.91, 13.26], [-5.96, 11.92, 13.26], [-9.93, 9.93, 13.26], [-7.95, 9.93, 13.26], [-9.93, 11.92, 13.26], [-3.97, 11.92, 15.25], [1.99, 1.99, 15.25], [-7.95, 11.92, 15.25], [-9.93, 9.93, 15.25], [1.99, 1.99, 17.24], [-7.95, 13.91, 17.24], [-5.96, 11.92, 17.24], [-9.93, 9.93, 17.24], [-7.95, 9.93, 17.24], [-9.93, 11.92, 17.24], [-3.97, 11.92, 19.22], [1.99, 1.99, 19.22], [-7.95, 11.92, 19.22], [-9.93, 9.93, 19.22], [1.99, 1.99, 21.21], [-7.95, 13.91, 21.21], [-5.96, 11.92, 21.21], [-9.93, 9.93, 21.21], [-7.95, 9.93, 21.21], [-9.93, 11.92, 21.21], [-7.94, 7.95, 23.26], [1.99, 1.99, 23.13], [-7.95, 11.92, 23.21], [-5.96, 13.91, 23.26], [-9.94, 13.91, 25.0], [-8.01, 13.86, 25.22], [-6.01, 11.86, 25.23], [-9.93, 9.93, 25.35], [-7.89, 9.99, 25.23], [-9.89, 11.98, 25.22], [-7.95, 11.93, 27.16], [-5.96, 13.91, 27.25], [-2.19, 9.37, 53.34], [-4.32, 4.86, 51.68], [-2.19, 9.37, 50.02], [-4.33, 4.84, 46.7], [-2.2, 9.36, 45.03], [-4.33, 4.84, 43.37], [-2.2, 9.36, 40.14], [-4.33, 4.84, 38.48], [-2.2, 9.35, 36.82], [-1.61, 7.56, 33.47], [-3.46, 8.1, 31.82], [-1.62, 7.56, 30.14], [-4.58, 11.75, 53.34], [-6.71, 7.24, 51.68], [-4.58, 11.75, 50.02], [-6.71, 7.23, 46.7], [-4.58, 11.74, 45.03], [-6.71, 7.23, 43.37], [-4.59, 11.74, 40.14], [-6.72, 7.23, 38.48], [-4.59, 11.74, 36.82], [-4.0, 9.95, 33.47], [-5.84, 10.48, 31.82], [-4.0, 9.95, 30.15], [-5.37, 8.57, 53.34], [-3.53, 8.03, 51.68], [-5.37, 8.57, 50.02], [-3.53, 8.02, 46.7], [-5.38, 8.56, 45.03], [-3.53, 8.02, 43.37], [-5.38, 8.56, 40.14], [-3.54, 8.02, 38.48], [-5.38, 8.56, 36.82], [-4.8, 6.76, 33.47], [-6.64, 7.31, 31.81], [-4.8, 6.76, 30.16], [-6.96, 14.14, 53.34], [-9.09, 9.62, 51.68], [-6.96, 14.14, 50.02], [-9.09, 9.61, 46.7], [-6.97, 14.12, 45.03], [-9.09, 9.61, 43.37], [-6.97, 14.12, 40.14], [-9.1, 9.61, 38.48], [-6.97, 14.12, 36.82], [-6.38, 12.33, 33.47], [-8.23, 12.87, 31.81], [-6.38, 12.33, 30.16], [-7.76, 10.96, 53.34], [-5.91, 10.42, 51.68], [-7.76, 10.96, 50.02], [-5.91, 10.41, 46.7], [-7.76, 10.95, 45.03], [-5.92, 10.41, 43.37], [-7.77, 10.94, 40.14], [-5.92, 10.41, 38.48], [-7.77, 10.94, 36.82], [-7.18, 9.15, 33.47], [-9.02, 9.69, 31.81], [-7.18, 9.15, 30.14], [2.58, 4.6, 53.34], [-11.48, 12.01, 51.68], [2.57, 4.6, 50.02], [-11.48, 12.0, 46.7], [2.57, 4.59, 45.03], [-11.48, 12.0, 43.37], [2.56, 4.59, 40.14], [-11.48, 11.99, 38.48], [2.56, 4.59, 36.82], [-8.77, 14.71, 33.47], [1.31, 3.33, 31.82], [-8.77, 14.71, 30.14], [-10.14, 13.34, 53.34], [-8.3, 12.8, 51.68], [-10.14, 13.34, 50.02], [-8.3, 12.79, 46.7], [-10.15, 13.33, 45.03], [-8.3, 12.79, 43.37], [-10.15, 13.33, 40.14], [-8.3, 12.79, 38.48], [-10.15, 13.33, 36.82], [-9.56, 11.53, 33.47], [-11.41, 12.07, 31.81], [-9.57, 11.53, 30.15], [0.19, 6.98, 53.34], [-1.94, 2.47, 51.68], [0.19, 6.98, 50.02], [-1.94, 2.46, 46.7], [0.19, 6.97, 45.03], [-1.94, 2.46, 43.37], [0.18, 6.97, 40.14], [-1.95, 2.46, 38.48], [0.18, 6.97, 36.82], [0.77, 5.18, 33.47], [-1.08, 5.72, 31.82], [0.77, 5.18, 30.16], [-0.6, 3.8, 53.34], [1.24, 3.27, 51.68], [-0.6, 3.81, 50.02], [1.24, 3.25, 46.7], [-0.61, 3.79, 45.03], [1.24, 3.25, 43.37], [-0.62, 3.79, 40.14], [1.23, 3.25, 38.48], [-0.61, 3.79, 36.82], [-0.03, 2.0, 33.47], [-1.87, 2.54, 31.81], [-0.03, 2.0, 30.14], [-2.99, 6.19, 53.34], [-1.14, 5.65, 51.68], [-2.99, 6.19, 50.02], [-1.15, 5.64, 46.7], [-2.99, 6.18, 45.03], [-1.15, 5.64, 43.37], [-3.0, 6.18, 40.14], [-1.15, 5.64, 38.48], [-3.0, 6.18, 36.82], [-2.41, 4.38, 33.47], [-4.25, 4.92, 31.81], [-2.41, 4.38, 30.14]], "largest_force_eV_per_A": 0.015}, "notes_on_the_results": {"warnings": ["KMgH₃'s bare levels, and so the dipole, are those of its partly filled plane, and may be far from a real surface's. So may the line-up, where the crystals hardly bond.", "The joined cell has rearranged, moving an atom of Se in WSe₂ by 1.8 Å, and another search could end elsewhere.", "Alone, the slab of WSe₂ has rearranged, moving an atom of Se by 1.9 Å, much as in the joined cell. Its bare levels are that slab's, and the work is measured against it."]}, "run_times": ["structure search with the learned potential PET-MAD and D3 (270 atoms): 689 s on 16 vCPUs (AMD EPYC).", "r²SCAN+rVV10 potentials and edges of a bulk crystal in our DFT code, 2 runs (5 to 6 atoms): 6 to 7 s each on 16 vCPUs (AMD EPYC).", "HSE06 band edges of a bulk crystal in our DFT code, 2 runs (5 to 6 atoms): 4 to 15 s each on 16 vCPUs (AMD EPYC, Intel Xeon).", "r²SCAN+rVV10 relaxation of a slab in our DFT code, 3 runs (120 to 270 atoms): 133 to 1,983 s each on 16 vCPUs (AMD EPYC, Intel Xeon).", "r²SCAN+rVV10 single point of a slab in our DFT code, 3 runs (120 to 270 atoms): 53 to 642 s each on 16 vCPUs (AMD EPYC, Intel Xeon)."]}